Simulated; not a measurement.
{"material": "P2₁/c La₂SiO₅(010) on I4₁/a CaZnF₄(101)", "family": "junctions of semiconductors and insulators", "design": {"substrate": "CaZnF4", "film": "La2SiO5", "fit": 1}, "method": "One abrupt interface between two stoichiometric slabs in vacuum, at 0 K, with the film strained to the substrate. Indices are on the axes of each space group's standard setting. Each crystal was relaxed beforehand in r²SCAN+rVV10 in VASP. The learned potential PET-MAD ranked its faces and endings, and with D3 chose the arrangement, and but for magnetic metals and some other magnets set the film's thinning and inner displacements and each slab's far face, which DFT holds as they are. r²SCAN+rVV10 in our DFT code (PAW, 480 eV, dipole correction) relaxed up to 6 Å on each side of the interface, and the same atoms of each slab alone, for up to three pairs of endings. The values are those of the pair with the highest work of separation less the cost of its two cuts, which is the potential's less what the bare slabs gain in DFT. Band edges are those of the unstrained bulk crystals in HSE06, plus any spin–orbit shift from r²SCAN in VASP, lined up by the atoms' potentials in each slab's middle, and followed to the interface along any field there.", "check_against_measurements": {"summary": "The valence offsets were compared with published measurements on 103 pairs, whatever face was measured, and the conduction offsets on 40, many of them derived from measured gaps. They were 0.91 and 0.93 eV off (root mean square). Half of the valence offsets were within 0.38 eV, but 19 missed by over 1 eV, and the worst by 3.9 eV. Sorted afterwards, those with a face that is said to be made neutral by a partly filled plane, or with a warning of a field, did no better than predicting no change, and those with a gap of over 6 eV were about 1.2 eV off. The work and the dipole are unchecked. About a fifth of the library was added after this comparison: most of its magnets, ordered alloys and semimetals, every crystal of over 24 atoms, and those with Pr, Nd or a noble gas.", "properties": {"valence offset": {"bar": "missed, with a mean error in a change of 0.92 eV, against a bar of 0.35 and 1.76 for predicting no change", "least_change_taken_as_resolved": "0.95 eV"}, "conduction offset": {"bar": "missed, with a mean error in a change of 0.70 eV, against a bar of 0.35 and 1.42 for predicting no change", "least_change_taken_as_resolved": "0.95 eV"}}}, "known_limit": "Our DFT code often warns that a k-mesh, which is shifted off Γ, lacks the crystal's symmetry. For 107 bulk crystals with that warning, the HSE06 gaps were within 0.1 eV of VASP's. Its effect on the slabs is untested.", "warnings": ["Only those faces of La₂SiO₅ that have small cells were tried, so it may have one of lower energy.", "Nothing tests how far the two crystals would react in time, or whether this interface could be grown. Other faces, endings or oxygen contents can give very different values."], "caution": "Some of these results are doubtful; see the notes after them.", "substrate": {"formula": "CaZnF4", "space_group": "I4_1/a", "lattice_lengths_A": [5.239, 5.239, 10.921], "face": "(101)", "cells_in_the_ending": 1, "outer_planes_before_relaxing": "F, Zn at 0.4 Å, F at 0.9 Å, F at 1.2 Å", "on_the_relaxed_bare_face": "each element's outermost atom lies at a depth of 0.0 Å for F, 0.8 Å for Zn and 1.4 Å for Ca", "hse06_gap_eV": 7.82, "r2scan_rvv10_gap_without_spin_orbit_coupling_eV": 6.02, "spin_orbit_coupling_included": true, "bare_ionisation_energy_eV": 10.13, "bare_electron_affinity_eV": 2.31}, "film": {"formula": "La2SiO5", "space_group": "P2_1/c", "lattice_lengths_A": [9.279, 7.502, 7.012], "face": "(010)", "cells_in_the_ending": 1, "outer_planes_before_relaxing": "O, La₂O₂ at 0.8 Å, SiO at 1.3 Å, O at 1.6 Å", "on_the_relaxed_bare_face": "each element's outermost atom lies at a depth of 0.0 Å for O, 0.9 Å for La and 1.2 Å for Si", "note": "The lattice lengths are the unstrained crystal's, and the bare levels the strained film's.", "hse06_gap_eV": 6.24, "r2scan_rvv10_gap_without_spin_orbit_coupling_eV": 5.07, "spin_orbit_coupling_included": true, "bare_ionisation_energy_eV": 6.87, "bare_electron_affinity_eV": 0.63}, "fit": "2 cells of La₂SiO₅(010) on 4 of CaZnF₄(101), with [101] along [1-3-1], in 126.9 Å² and 352 atoms; the film is strained by +4.3% and −1.3% in the plane and −2.5% along its normal", "values": {"valence_offset_eV": 2.51, "conduction_offset_eV": 0.93, "work_of_separation_J_per_m2": 1.24, "shortest_distance_across_A": 1.97, "interface_dipole_eV": -0.75, "alignment": "staggered (type II), with the lower conduction edge in CaZnF₄ and the higher valence edge in La₂SiO₅"}, "standard_errors": {}, "definitions": {"valence_offset_eV": "The film's valence edge less the substrate's.", "conduction_offset_eV": "The film's conduction edge less the substrate's.", "work_of_separation_J_per_m2": "The energy to part the interface into two relaxed slabs, with the film still strained.", "shortest_distance_across_A": "The shortest distance between an atom of the substrate and one of the film.", "interface_dipole_eV": "How far joining raises the film's levels against the substrate's, from where a common vacuum level puts them."}, "search": ["the learned potential PET-MAD, with D3's dispersion, relaxed 32 placings of 2 pairs of endings, and has a work of separation of 1.36 J/m² for this one", "CaZnF₄ ends, before relaxing and in one cell of its face, in F, Zn at 0.4 Å, F at 0.9 Å, F at 1.2 Å", "La₂SiO₅ ends, before relaxing and in one cell of its face, in O, La₂O₂ at 0.8 Å, SiO at 1.3 Å, O at 1.6 Å"], "other_endings": ["in the same DFT with CaZnF₄ ending in CaF, F at 0.5 Å, F at 0.8 Å, Zn at 1.3 Å, which ranks 0.35 J/m² behind: valence offset +2.86 eV, conduction offset +1.28 eV, dipole +1.20 eV and work of separation 0.96 J/m², with a bare ionisation energy of 8.53 eV for CaZnF₄ and O–Zn nearest across (its joined cell's furthest atom, of Ca, moved 1.29 Å; less sure, for a rearranged joined cell)"], "bonding": "shortest distance across 1.97 Å (O–Zn, the film's atom first); contacts within 1.17 times their covalent radii and 0.7 Å of both atoms' shortest: O–Zn 3.9 per nm² at 1.97–2.10 Å, O–Ca 1.6 per nm² at 2.31–2.41 Å, La–F 9.5 per nm² at 2.33–3.00 Å", "structure": {"cell_A": [[7.859, 6.056, 0.0], [-5.239, 12.113, 0.0], [0.0, 0.0, 50.4]], "symbols": "F Zn F F Ca F F Ca F F Zn F F Zn F F Ca F F Ca F F Zn F F Zn F F Ca F F Ca F F Zn F F Zn F F Ca F F Ca F F Zn F F Zn F F Ca F F Ca F F Zn F F Zn F F Ca F F Ca F F Zn F F Zn F F Ca F F Ca F F Zn F F Zn F F Ca F F Ca F F Zn F F Zn F F Ca F F Ca F F Zn F F Zn F F Ca F F Ca F F Zn F F Zn F F Ca F F Ca F F Zn F F Zn F F Ca F F Ca F F Zn F F Zn F F Ca F F Ca F F Zn F F Zn F F Ca F F Ca F F Zn F F Zn F F Ca F F Ca F F Zn F F Zn F F Ca F F Ca F F Zn F O La O O La Si O O O O Si La O O La O O La O O La Si O O O O Si La O O La O O La O O La Si O O O O Si La O O La O O La O O La Si O O O O Si La O O La O O La O O La Si O O O O Si La O O La O O La O O La Si O O O O Si La O O La O O La O O La Si O O O O Si La O O La O O La O O La Si O O O O Si La O O La O O La O O La Si O O O O Si La O O La O O La O O La Si O O O O Si La O O La O", "substrate_atoms": 192, "positions_from_the_learned_potential_A": [[-1.85, 6.35, 6.7], [2.41, 7.75, 7.5], [1.07, 9.29, 7.55], [3.54, 9.33, 7.76], [2.11, 11.19, 8.1], [0.83, 6.88, 8.23], [-1.77, 6.92, 9.26], [-0.24, 8.72, 9.35], [3.74, 10.87, 9.92], [1.17, 10.41, 10.15], [2.35, 6.12, 10.68], [1.16, 7.67, 10.89], [-1.37, 8.72, 11.35], [2.53, 10.09, 11.59], [-1.66, 6.13, 12.17], [3.57, 11.52, 12.49], [0.0, 7.58, 12.89], [1.27, 9.55, 13.0], [3.97, 9.2, 13.96], [0.0, 11.17, 14.07], [1.66, 7.23, 14.46], [-0.95, 6.57, 14.78], [2.62, 8.71, 15.25], [1.27, 10.03, 15.68], [3.97, 10.99, 16.0], [0.0, 6.25, 16.43], [3.57, 8.4, 16.9], [0.95, 7.74, 17.21], [0.0, 9.85, 17.61], [1.27, 11.82, 17.72], [3.97, 11.47, 18.68], [2.62, 7.38, 18.79], [1.66, 9.5, 19.19], [-0.95, 8.83, 19.51], [2.61, 10.99, 19.96], [-1.28, 6.3, 20.46], [1.48, 7.23, 20.77], [0.1, 8.52, 21.05], [3.77, 10.64, 21.5], [1.06, 10.05, 21.76], [-2.58, 6.11, 22.45], [-1.09, 8.04, 22.53], [1.46, 7.85, 23.4], [2.69, 9.7, 23.3], [1.96, 11.79, 23.57], [4.54, 10.66, 24.17], [0.05, 7.34, 24.64], [-1.35, 8.6, 25.3], [0.77, 12.41, 6.7], [-2.82, 7.75, 7.5], [3.69, 15.35, 7.55], [-1.7, 9.33, 7.76], [-3.13, 11.19, 8.1], [3.45, 12.94, 8.23], [0.85, 12.98, 9.26], [2.38, 14.77, 9.35], [-1.5, 10.87, 9.92], [-4.07, 10.41, 10.15], [4.97, 12.18, 10.68], [3.78, 13.73, 10.89], [1.25, 14.77, 11.35], [-2.71, 10.09, 11.59], [0.95, 12.19, 12.17], [-1.66, 11.52, 12.49], [2.62, 13.64, 12.89], [-3.97, 9.55, 13.0], [-1.27, 9.2, 13.96], [2.62, 17.23, 14.07], [4.28, 13.29, 14.46], [1.66, 12.62, 14.78], [-2.62, 8.71, 15.25], [-3.97, 10.03, 15.68], [-1.27, 10.99, 16.0], [2.62, 12.31, 16.43], [-1.66, 8.4, 16.9], [3.57, 13.79, 17.21], [2.62, 15.9, 17.61], [-3.97, 11.82, 17.72], [-1.27, 11.47, 18.68], [-2.62, 7.38, 18.79], [-3.57, 9.5, 19.19], [1.66, 14.89, 19.51], [-2.62, 10.96, 19.94], [1.39, 12.41, 20.44], [4.04, 13.3, 20.87], [2.55, 14.51, 21.17], [-1.52, 10.67, 21.52], [3.59, 15.91, 21.97], [0.08, 12.15, 22.34], [1.08, 14.21, 22.42], [4.41, 13.89, 23.85], [-2.25, 9.75, 23.41], [-3.31, 11.69, 23.38], [-0.57, 11.12, 24.33], [1.2, 11.78, 25.4], [1.7, 13.87, 25.19], [-4.47, 12.41, 6.7], [-0.2, 13.81, 7.5], [3.69, 3.23, 7.55], [0.92, 15.38, 7.76], [4.73, 5.13, 8.1], [-1.79, 12.94, 8.23], [0.85, 0.86, 9.26], [2.38, 2.66, 9.35], [1.12, 16.93, 9.92], [3.79, 4.35, 10.15], [-0.27, 12.18, 10.68], [-1.46, 13.73, 10.89], [1.25, 2.66, 11.35], [5.15, 4.04, 11.59], [-4.28, 12.19, 12.17], [6.19, 5.47, 12.49], [-2.62, 13.64, 12.89], [3.89, 3.5, 13.0], [1.35, 15.26, 13.96], [2.62, 5.12, 14.07], [-0.95, 13.29, 14.46], [-3.57, 12.62, 14.78], [0.0, 14.77, 15.25], [3.89, 3.97, 15.68], [1.35, 17.05, 16.0], [-2.62, 12.31, 16.43], [0.95, 14.45, 16.9], [-1.66, 13.79, 17.21], [2.62, 3.79, 17.61], [3.89, 5.76, 17.72], [6.59, 5.41, 18.68], [0.0, 13.44, 18.79], [4.28, 3.44, 19.19], [1.66, 2.78, 19.51], [5.29, 4.91, 19.96], [-4.0, 12.23, 20.37], [-1.24, 13.34, 20.84], [2.78, 2.75, 21.02], [0.9, 16.7, 21.65], [3.62, 3.83, 22.34], [2.57, 18.06, 22.19], [1.4, 2.06, 22.34], [-1.22, 13.66, 24.26], [0.17, 15.61, 23.96], [4.27, 5.62, 24.15], [1.63, 17.33, 24.19], [-3.2, 13.44, 24.05], [1.91, 3.06, 24.9], [3.39, 6.35, 6.7], [-0.2, 1.7, 7.5], [6.31, 9.29, 7.55], [0.92, 3.27, 7.76], [-0.51, 5.13, 8.1], [6.07, 6.88, 8.23], [3.47, 6.92, 9.26], [5.0, 8.72, 9.35], [1.12, 4.82, 9.92], [-1.45, 4.35, 10.15], [7.58, 6.12, 10.68], [6.4, 7.67, 10.89], [3.87, 8.72, 11.35], [-0.09, 4.04, 11.59], [3.57, 6.13, 12.17], [0.95, 5.47, 12.49], [5.24, 7.58, 12.89], [-1.35, 3.5, 13.0], [1.35, 3.14, 13.96], [5.24, 11.17, 14.07], [6.9, 7.23, 14.46], [4.28, 6.57, 14.78], [0.0, 2.66, 15.25], [-1.35, 3.97, 15.68], [1.35, 4.94, 16.0], [5.24, 6.25, 16.43], [0.95, 2.34, 16.9], [6.19, 7.74, 17.21], [5.24, 9.85, 17.61], [-1.35, 5.76, 17.72], [1.35, 5.41, 18.68], [0.0, 1.33, 18.79], [-0.95, 3.44, 19.19], [4.28, 8.83, 19.51], [0.0, 4.94, 19.96], [3.85, 6.11, 20.4], [6.58, 7.27, 20.78], [5.31, 8.73, 21.11], [1.2, 4.65, 21.52], [-1.44, 4.05, 21.9], [2.82, 6.13, 22.39], [4.08, 8.07, 22.47], [-0.8, 1.88, 23.58], [0.24, 3.89, 23.44], [-0.91, 5.8, 24.01], [1.62, 5.48, 24.25], [6.77, 6.92, 25.16], [5.16, 7.47, 26.0], [-0.41, 2.71, 43.7], [5.57, 7.76, 42.65], [2.07, 14.2, 42.93], [4.43, 5.73, 42.91], [0.76, 16.19, 42.84], [0.23, 3.62, 42.55], [7.18, 6.12, 42.38], [3.32, 8.76, 42.11], [-1.03, 3.72, 41.46], [2.79, 12.12, 41.6], [1.86, 8.74, 41.38], [4.07, 14.29, 41.32], [-1.97, 6.49, 41.17], [2.62, 16.3, 41.0], [4.5, 10.5, 40.75], [1.99, 9.66, 40.05], [5.27, 8.12, 40.17], [-0.01, 2.91, 39.38], [4.48, 5.7, 39.31], [2.57, 14.03, 39.24], [-0.42, 6.71, 39.22], [5.02, 7.18, 38.89], [-1.69, 4.57, 38.78], [3.65, 11.15, 38.56], [6.42, 7.21, 38.02], [3.88, 7.7, 37.8], [5.04, 11.11, 37.7], [2.66, 5.55, 37.39], [2.27, 16.4, 37.4], [-2.3, 6.56, 37.31], [2.21, 9.39, 37.21], [4.85, 10.17, 36.41], [0.26, 2.6, 36.53], [5.49, 7.87, 35.74], [2.28, 14.13, 35.63], [4.24, 5.8, 35.54], [0.69, 16.15, 35.55], [0.46, 3.54, 35.24], [7.16, 6.19, 35.14], [3.14, 8.72, 34.92], [-0.93, 3.55, 34.36], [2.91, 12.13, 34.14], [1.75, 8.73, 34.05], [4.13, 14.28, 33.73], [-2.03, 6.46, 33.74], [2.55, 16.3, 33.65], [4.58, 10.45, 33.55], [1.95, 9.66, 32.75], [5.22, 8.15, 32.88], [-0.01, 2.88, 32.08], [4.51, 5.7, 31.97], [2.55, 14.03, 31.88], [-0.45, 6.71, 31.9], [5.03, 7.21, 31.58], [-1.67, 4.56, 31.48], [3.65, 11.11, 31.26], [6.43, 7.14, 30.76], [3.92, 7.71, 30.48], [5.05, 11.12, 30.39], [2.56, 5.53, 29.94], [2.27, 16.43, 30.07], [-2.33, 6.58, 30.02], [2.21, 9.36, 29.93], [4.82, 10.17, 29.11], [0.2, 2.55, 29.32], [5.57, 7.83, 28.52], [2.11, 14.11, 28.33], [4.31, 5.83, 28.22], [0.82, 16.18, 28.07], [0.35, 3.68, 28.14], [7.31, 6.16, 27.78], [3.12, 8.58, 27.63], [-0.89, 3.41, 27.1], [2.82, 12.03, 27.01], [1.75, 8.81, 26.77], [3.96, 14.09, 26.18], [-2.29, 6.36, 26.66], [2.96, 16.25, 26.47], [4.66, 10.45, 26.53], [2.02, 9.85, 25.57], [0.9, 11.8, 43.7], [-0.98, 10.79, 42.65], [0.76, 5.11, 42.93], [-2.12, 8.76, 42.91], [-0.55, 7.11, 42.84], [1.54, 12.7, 42.55], [0.63, 9.15, 42.38], [-3.23, 11.79, 42.11], [0.28, 12.8, 41.46], [1.48, 3.04, 41.6], [-4.69, 11.77, 41.38], [2.76, 5.2, 41.32], [-0.66, 15.57, 41.17], [1.31, 7.22, 41.0], [-2.05, 13.53, 40.75], [0.68, 0.58, 40.05], [-1.28, 11.15, 40.17], [1.3, 11.99, 39.38], [-2.07, 8.73, 39.31], [1.26, 4.94, 39.24], [0.89, 15.79, 39.22], [-1.53, 10.21, 38.89], [-0.38, 13.65, 38.78], [2.34, 2.07, 38.56], [-0.13, 10.23, 38.02], [-2.67, 10.73, 37.8], [-1.51, 14.13, 37.7], [3.97, 14.64, 37.39], [0.96, 7.32, 37.4], [4.25, 3.53, 37.31], [-4.33, 12.41, 37.21], [-1.7, 13.2, 36.41], [1.57, 11.69, 36.53], [-1.06, 10.9, 35.74], [0.97, 5.05, 35.63], [-2.31, 8.83, 35.54], [-0.62, 7.07, 35.55], [1.77, 12.62, 35.24], [0.61, 9.21, 35.14], [-3.41, 11.75, 34.92], [0.38, 12.63, 34.36], [1.6, 3.05, 34.14], [-4.8, 11.75, 34.05], [2.82, 5.19, 33.73], [-0.72, 15.54, 33.74], [1.24, 7.22, 33.65], [-1.97, 13.47, 33.55], [0.64, 0.58, 32.75], [-1.33, 11.18, 32.88], [1.3, 11.96, 32.08], [-2.04, 8.73, 31.97], [1.24, 4.94, 31.88], [0.86, 15.79, 31.9], [-1.52, 10.24, 31.58], [-0.36, 13.65, 31.48], [2.34, 2.03, 31.26], [-0.14, 10.2, 30.74], [-2.66, 10.76, 30.52], [-1.48, 14.2, 30.41], [3.93, 14.62, 29.98], [1.02, 7.4, 30.14], [4.3, 3.57, 30.02], [-4.36, 12.4, 30.0], [-1.62, 13.29, 29.11], [1.47, 11.74, 29.37], [-1.08, 10.86, 28.52], [0.35, 5.16, 28.8], [-2.45, 8.89, 28.19], [-0.74, 7.16, 28.11], [1.65, 12.58, 28.01], [0.64, 9.3, 27.86], [-3.19, 11.86, 27.72], [0.25, 12.42, 27.08], [1.9, 3.65, 27.54], [-4.53, 11.71, 26.83], [3.13, 5.54, 26.18], [4.59, 3.65, 26.26], [1.19, 7.33, 26.28], [-2.01, 13.98, 26.79], [0.84, 0.74, 25.65]], "relaxed_positions_A": [[-1.85, 6.35, 6.7], [2.41, 7.75, 7.5], [1.07, 9.29, 7.55], [3.54, 9.33, 7.76], [2.11, 11.19, 8.1], [0.83, 6.88, 8.23], [-1.77, 6.92, 9.26], [-0.24, 8.72, 9.35], [3.74, 10.87, 9.92], [1.17, 10.41, 10.15], [2.35, 6.12, 10.68], [1.16, 7.67, 10.89], [-1.37, 8.72, 11.35], [2.53, 10.09, 11.59], [-1.66, 6.13, 12.17], [3.57, 11.52, 12.49], [0.0, 7.58, 12.89], [1.27, 9.55, 13.0], [3.97, 9.2, 13.96], [0.0, 11.17, 14.07], [1.66, 7.23, 14.46], [-0.95, 6.57, 14.78], [2.62, 8.71, 15.25], [1.27, 10.03, 15.68], [3.97, 10.99, 16.0], [0.0, 6.25, 16.43], [3.57, 8.4, 16.9], [0.95, 7.74, 17.21], [0.0, 9.85, 17.61], [1.27, 11.82, 17.72], [3.97, 11.47, 18.68], [2.62, 7.38, 18.79], [1.66, 9.5, 19.19], [-0.95, 8.83, 19.51], [2.62, 10.98, 19.98], [-1.34, 6.25, 20.41], [1.45, 7.21, 20.73], [0.14, 8.57, 21.07], [3.82, 10.63, 21.47], [1.13, 10.11, 21.7], [-2.62, 6.15, 22.45], [-1.18, 8.04, 22.39], [1.38, 7.89, 23.27], [2.7, 9.7, 23.3], [2.04, 11.84, 23.57], [4.59, 10.61, 24.12], [0.1, 7.31, 24.64], [-1.31, 8.6, 25.2], [0.77, 12.41, 6.7], [-2.82, 7.75, 7.5], [3.69, 15.35, 7.55], [-1.7, 9.33, 7.76], [-3.13, 11.19, 8.1], [3.45, 12.94, 8.23], [0.85, 12.98, 9.26], [2.38, 14.77, 9.35], [-1.5, 10.87, 9.92], [-4.07, 10.41, 10.15], [4.97, 12.18, 10.68], [3.78, 13.73, 10.89], [1.25, 14.77, 11.35], [-2.71, 10.09, 11.59], [0.95, 12.19, 12.17], [-1.66, 11.52, 12.49], [2.62, 13.64, 12.89], [-3.97, 9.55, 13.0], [-1.27, 9.2, 13.96], [2.62, 17.23, 14.07], [4.28, 13.29, 14.46], [1.66, 12.62, 14.78], [-2.62, 8.71, 15.25], [-3.97, 10.03, 15.68], [-1.27, 10.99, 16.0], [2.62, 12.31, 16.43], [-1.66, 8.4, 16.9], [3.57, 13.79, 17.21], [2.62, 15.9, 17.61], [-3.97, 11.82, 17.72], [-1.27, 11.47, 18.68], [-2.62, 7.38, 18.79], [-3.57, 9.5, 19.19], [1.66, 14.89, 19.51], [-2.6, 10.94, 19.99], [1.35, 12.38, 20.39], [3.98, 13.31, 20.84], [2.57, 14.6, 21.19], [-1.44, 10.69, 21.51], [3.7, 15.97, 21.91], [0.12, 12.21, 22.35], [1.14, 14.22, 22.42], [4.36, 13.91, 23.81], [-2.22, 9.72, 23.4], [-3.24, 11.71, 23.37], [-0.45, 11.08, 24.24], [1.23, 11.74, 25.39], [1.65, 13.98, 25.19], [-4.47, 12.41, 6.7], [-0.2, 13.81, 7.5], [3.69, 3.23, 7.55], [0.92, 15.38, 7.76], [4.73, 5.13, 8.1], [-1.79, 12.94, 8.23], [0.85, 0.86, 9.26], [2.38, 2.66, 9.35], [1.12, 16.93, 9.92], [3.79, 4.35, 10.15], [-0.27, 12.18, 10.68], [-1.46, 13.73, 10.89], [1.25, 2.66, 11.35], [5.15, 4.04, 11.59], [-4.28, 12.19, 12.17], [6.19, 5.47, 12.49], [-2.62, 13.64, 12.89], [3.89, 3.5, 13.0], [1.35, 15.26, 13.96], [2.62, 5.12, 14.07], [-0.95, 13.29, 14.46], [-3.57, 12.62, 14.78], [0.0, 14.77, 15.25], [3.89, 3.97, 15.68], [1.35, 17.05, 16.0], [-2.62, 12.31, 16.43], [0.95, 14.45, 16.9], [-1.66, 13.79, 17.21], [2.62, 3.79, 17.61], [3.89, 5.76, 17.72], [6.59, 5.41, 18.68], [0.0, 13.44, 18.79], [4.28, 3.44, 19.19], [1.66, 2.78, 19.51], [5.3, 4.89, 20.0], [-3.98, 12.23, 20.35], [-1.24, 13.34, 20.82], [2.8, 2.74, 21.02], [1.06, 16.69, 21.58], [3.75, 3.87, 22.19], [2.62, 18.11, 22.22], [1.42, 2.05, 22.32], [-1.18, 13.64, 24.18], [0.25, 15.6, 24.02], [4.23, 5.55, 24.15], [1.62, 17.44, 24.18], [-3.15, 13.46, 24.05], [2.01, 3.12, 24.79], [3.39, 6.35, 6.7], [-0.2, 1.7, 7.5], [6.31, 9.29, 7.55], [0.92, 3.27, 7.76], [-0.51, 5.13, 8.1], [6.07, 6.88, 8.23], [3.47, 6.92, 9.26], [5.0, 8.72, 9.35], [1.12, 4.82, 9.92], [-1.45, 4.35, 10.15], [7.58, 6.12, 10.68], [6.4, 7.67, 10.89], [3.87, 8.72, 11.35], [-0.09, 4.04, 11.59], [3.57, 6.13, 12.17], [0.95, 5.47, 12.49], [5.24, 7.58, 12.89], [-1.35, 3.5, 13.0], [1.35, 3.14, 13.96], [5.24, 11.17, 14.07], [6.9, 7.23, 14.46], [4.28, 6.57, 14.78], [0.0, 2.66, 15.25], [-1.35, 3.97, 15.68], [1.35, 4.94, 16.0], [5.24, 6.25, 16.43], [0.95, 2.34, 16.9], [6.19, 7.74, 17.21], [5.24, 9.85, 17.61], [-1.35, 5.76, 17.72], [1.35, 5.41, 18.68], [0.0, 1.33, 18.79], [-0.95, 3.44, 19.19], [4.28, 8.83, 19.51], [0.0, 4.94, 20.01], [3.89, 6.13, 20.38], [6.6, 7.29, 20.78], [5.33, 8.74, 21.13], [1.22, 4.64, 21.53], [-1.4, 4.06, 21.86], [2.84, 6.12, 22.38], [4.07, 8.06, 22.44], [-0.8, 1.92, 23.59], [0.23, 3.92, 23.46], [-0.92, 5.82, 23.94], [1.58, 5.55, 24.22], [6.83, 7.02, 25.23], [5.16, 7.52, 25.97], [-0.39, 2.71, 43.68], [5.59, 7.76, 42.64], [2.09, 14.19, 42.91], [4.46, 5.73, 42.89], [0.78, 16.19, 42.82], [0.25, 3.61, 42.53], [7.21, 6.12, 42.36], [3.35, 8.76, 42.09], [-1.01, 3.71, 41.45], [2.82, 12.12, 41.58], [1.89, 8.74, 41.36], [4.09, 14.28, 41.3], [-1.94, 6.49, 41.15], [2.64, 16.3, 40.98], [4.53, 10.5, 40.73], [2.01, 9.66, 40.03], [5.29, 8.11, 40.15], [0.01, 2.9, 39.36], [4.5, 5.69, 39.29], [2.59, 14.02, 39.23], [-0.39, 6.7, 39.21], [5.04, 7.17, 38.87], [-1.67, 4.57, 38.77], [3.67, 11.15, 38.54], [6.44, 7.2, 38.0], [3.91, 7.7, 37.78], [5.07, 11.1, 37.69], [2.68, 5.55, 37.37], [2.3, 16.4, 37.38], [-2.28, 6.56, 37.29], [2.24, 9.38, 37.19], [4.87, 10.17, 36.39], [0.29, 2.6, 36.52], [5.51, 7.87, 35.72], [2.31, 14.13, 35.61], [4.26, 5.8, 35.52], [0.72, 16.15, 35.53], [0.48, 3.53, 35.22], [7.18, 6.18, 35.12], [3.16, 8.72, 34.9], [-0.91, 3.54, 34.35], [2.93, 12.13, 34.13], [1.78, 8.72, 34.03], [4.16, 14.27, 33.71], [-2.01, 6.46, 33.72], [2.57, 16.3, 33.64], [4.6, 10.44, 33.53], [1.97, 9.66, 32.73], [5.25, 8.14, 32.86], [0.02, 2.87, 32.06], [4.54, 5.7, 31.95], [2.58, 14.02, 31.87], [-0.43, 6.7, 31.88], [5.05, 7.21, 31.56], [-1.65, 4.56, 31.46], [3.68, 11.11, 31.24], [6.46, 7.13, 30.73], [3.94, 7.7, 30.45], [5.07, 11.12, 30.37], [2.59, 5.52, 29.95], [2.31, 16.42, 30.02], [-2.3, 6.58, 29.99], [2.23, 9.35, 29.92], [4.86, 10.18, 29.07], [0.2, 2.55, 29.26], [5.59, 7.83, 28.52], [2.18, 14.09, 28.25], [4.33, 5.81, 28.17], [0.86, 16.19, 28.06], [0.39, 3.64, 28.06], [7.31, 6.18, 27.69], [3.15, 8.62, 27.6], [-0.85, 3.39, 27.01], [2.83, 12.01, 26.9], [1.77, 8.79, 26.74], [3.98, 14.1, 26.19], [-2.26, 6.37, 26.62], [3.02, 16.28, 26.38], [4.71, 10.44, 26.49], [2.03, 9.8, 25.5], [0.92, 11.8, 43.68], [-0.96, 10.79, 42.64], [0.78, 5.11, 42.91], [-2.09, 8.76, 42.89], [-0.53, 7.1, 42.82], [1.56, 12.7, 42.53], [0.66, 9.15, 42.36], [-3.2, 11.79, 42.09], [0.3, 12.8, 41.45], [1.51, 3.03, 41.58], [-4.66, 11.77, 41.36], [2.78, 5.2, 41.3], [-0.63, 15.57, 41.15], [1.33, 7.21, 40.98], [-2.02, 13.53, 40.73], [0.7, 0.57, 40.03], [-1.26, 11.14, 40.15], [1.32, 11.99, 39.36], [-2.05, 8.72, 39.29], [1.28, 4.94, 39.23], [0.92, 15.79, 39.21], [-1.5, 10.2, 38.87], [-0.36, 13.65, 38.77], [2.36, 2.06, 38.54], [-0.11, 10.23, 38.0], [-2.64, 10.73, 37.78], [-1.48, 14.13, 37.69], [3.99, 14.64, 37.37], [0.99, 7.31, 37.38], [4.27, 3.53, 37.29], [-4.31, 12.41, 37.19], [-1.68, 13.2, 36.39], [1.6, 11.68, 36.52], [-1.04, 10.9, 35.72], [1.0, 5.05, 35.61], [-2.29, 8.83, 35.52], [-0.59, 7.07, 35.53], [1.79, 12.62, 35.22], [0.63, 9.21, 35.12], [-3.39, 11.74, 34.9], [0.4, 12.63, 34.35], [1.62, 3.05, 34.13], [-4.77, 11.75, 34.03], [2.85, 5.19, 33.71], [-0.7, 15.54, 33.72], [1.26, 7.21, 33.64], [-1.95, 13.47, 33.53], [0.66, 0.57, 32.73], [-1.3, 11.17, 32.86], [1.33, 11.96, 32.06], [-2.01, 8.73, 31.95], [1.27, 4.94, 31.87], [0.88, 15.79, 31.88], [-1.5, 10.24, 31.56], [-0.34, 13.64, 31.46], [2.37, 2.03, 31.24], [-0.12, 10.19, 30.7], [-2.64, 10.75, 30.49], [-1.46, 14.2, 30.4], [3.97, 14.6, 29.99], [1.03, 7.38, 30.1], [4.33, 3.57, 29.98], [-4.33, 12.4, 29.99], [-1.59, 13.29, 29.08], [1.5, 11.73, 29.31], [-1.05, 10.85, 28.52], [0.43, 5.15, 28.68], [-2.43, 8.88, 28.15], [-0.71, 7.15, 28.11], [1.69, 12.56, 27.95], [0.65, 9.29, 27.82], [-3.16, 11.87, 27.68], [0.27, 12.42, 27.05], [1.93, 3.57, 27.44], [-4.49, 11.73, 26.79], [3.12, 5.48, 26.19], [4.61, 3.63, 26.26], [1.23, 7.31, 26.26], [-1.93, 13.94, 26.76], [0.92, 0.77, 25.62]], "largest_force_eV_per_A": 0.067}, "notes_on_the_results": {"warnings": ["The joined cell has rearranged, moving an atom of Zn in CaZnF₄ by 2.2 Å, and another search could end elsewhere.", "The crystals have begun to react or mix, and the values include that. These atoms have lost at least half of their shortest bonds to their own crystal, and are bonded to the other: 2 F of CaZnF₄ (from Zn to La)."]}, "run_times": ["structure search with the learned potential PET-MAD and D3 (352 atoms): 1,543 s on 16 vCPUs (AMD EPYC).", "r²SCAN+rVV10 potentials and edges of a bulk crystal in our DFT code, 2 runs (12 to 32 atoms): 9 to 19 s each on 16 vCPUs (AMD EPYC, Intel Xeon).", "HSE06 band edges of a bulk crystal in our DFT code (12 atoms): 11 s on 16 vCPUs (AMD EPYC).", "HSE06 band edges of a bulk crystal in our DFT code (32 atoms): 12 s on 60 vCPUs (AMD EPYC).", "r²SCAN+rVV10 relaxation of a slab in our DFT code, 5 runs (160 to 352 atoms): 123 to 3,055 s each on 16 vCPUs (Intel Xeon).", "r²SCAN+rVV10 single point of a slab in our DFT code, 5 runs (160 to 352 atoms): 75 to 446 s each on 16 vCPUs (AMD EPYC, Intel Xeon)."]}